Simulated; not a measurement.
{"subject": "Diffusion of the Al vacancy along the coincidence interface of Al-terminated θ-CuAl2(001) with N-terminated WC-type TaN(0001)", "series": ["Vacancies, alone or with a guest, diffusing along the coincidence interface of Al-terminated θ-CuAl2(001) with N-terminated WC-type TaN(0001), in which the moving element changes", "Diffusion of the Al vacancy along interfaces of CuAl2 (θ phase), in which the liner or cap changes"], "method": "Plane-wave PAW r²SCAN, at a cutoff of 510 eV, with no spin–orbit coupling, zero-point energy, tunnelling or entropy. The periodic cell has 210 sites and one defect, 8.5 Å from its images. Its size is fixed, as are the atoms at its second interface, 13.8 Å away through the CuAl2 and 9.8 Å on the other side. The perfect crystal's cell has 96 sites, and meshes that are about as dense. A learned potential proposed the defect's forms and the hops between them, some of several atoms at once, from 4.5 Å into the CuAl2, where heights are negative, to 1.0 Å beyond the interface. An optimiser of ours then relaxed on r²SCAN's forces the forms that might be lowest, and the forms and saddles of the lowest routes, aiming at 0.03 eV/Å, on 4 k-points and with a Gaussian smearing of 0.25 eV. Those runs had no spin. Hops in which atoms pass from site to site in a ring round the cell, or that take an antisite about half its width from the rest of the defect, were left out. Each relaxed hop was traced from end to end, in steps that move no atom by more than about 1 Å, so a short one may have no points but its ends and its top. No frequencies were calculated. Each energy is a single point on 24 k-points, with a search for lower electronic states, extrapolated from a smearing of 0.15 eV. There the program solves a few k-points and interpolates to the rest, and the search's trials take a coarser mesh. The other methods are such single points on r²SCAN's deciding structures, on 24 k-points, scaled to their own volume of CuAl2: PBEsol (480 eV, lengths × 1.0011) and RPBE (480 eV, lengths × 1.0199). Lengths, charges and moments are r²SCAN's. A route is a chain of hops that carries the defect on without end, at least partly along the named direction, and its migration barrier is its highest point over that defect's lowest form. Either element could hop into the vacancy, making antisites near it (up to three in the search's starts), so the defect is any such group that lacks one Al atom, and it travels whole. Routes that need a second vacancy are left out. The clean interface has the crystal's composition, and a strongly bound defect may mean that a real one doesn't. Each migration barrier counts from the lowest state in its own cell, so where the interface binds the mover it can have a higher one than the crystal and still carry more.", "known_errors": "In random cases without a gap, a second search, twice as hard and on another potential, changed the easiest direction's value by 0.03 eV on average (2% of the mean value), and by over 0.1 eV in 4 of 32, and the other direction's by 0.02 eV on average (1% of the mean value), and by over 0.1 eV in 3 of 32. In tests, mostly of metals' grain boundaries, a new search in a cell of about twice the area changed the easiest direction's value by 0.15 eV on average (8% of the mean value), and by over 0.1 eV in 7 of 12, and the other direction's by 0.13 eV on average (6% of the mean value), and by over 0.1 eV in 3 of 11. One ordered boundary or interface at 0 K isn't a real one, which is more disordered and has many routes. ", "lab_check": "This sort missed its lab check, of activation energies along wires' interfaces. Differences between liners or caps were off by 0.39 eV, or 128% of their measured size. Real liners and caps are often amorphous, and ours are crystals.", "clean_interface": {"method": "r²SCAN", "surface_cells_of_wire_and_partner": [3, 15], "angle_between_their_shortest_lattice_vectors_deg": 15.0, "wire_strain_percent": 0, "partner_principal_strains_percent": [0.1, -3.7], "wire_thickness_A": 13.8, "partner_thickness_A": 9.8, "wire_atoms_in_a_full_layer": 18, "wire_atoms_added_at_the_interface": 15, "wires_outer_layers": [{"atoms": 14, "spacing_from_the_partners_first_layer_A": 1.09}], "pairs_across_the_interface": {"Al-N": {"shortest_A": 1.87, "within_2.3_A": {"pairs_per_nm2": 38.9, "mean_A": 1.99}}, "Al-Ta": {"shortest_A": 2.94, "within_3.49_A": {"pairs_per_nm2": 38.9, "mean_A": 3.05}}, "Cu-N": {"shortest_A": 3.08}}, "work_of_parting_one_layer_within_the_wire_J_m2": 2.54, "found_by": "learned potentials' searches over translations and the number of the wire's formula units, with the lowest forms relaxed in r²SCAN. The orientation and termination were chosen, and the interface was kept sharp.", "antisites": "The clean interface already has Cu on or near sites of the crystal's Al (2.6 to 3.2 Å from the plane) and Al on a site of the crystal's Cu (3.6 Å from the plane). Sites here are named by their atoms in the clean cell. So a guest or vacancy in such an atom's place is really on the other sublattice, and its binding includes that antisite's removal, while the other element in its place restores the crystal's order."}, "in_the_perfect_crystal": [{"defect": "the Al vacancy", "searched": {"PET-MAD": {"starts": 163, "forms": 129, "paths": 31}, "r²SCAN": {"forms": 8, "paths": 2}}, "forms": [{"form": "A", "emptiest_Al_site_before_it_was_emptied": {"neighbours_A": {"Cu": [2.56, 2.56, 2.56, 2.56], "Al": [2.7, 2.85, 2.85, 3.07, 3.07, 3.07, 3.07, 3.19, 3.19, 3.19, 3.19]}, "next_atom_beyond_those_A": 4.24, "Voronoi_volume_A3": 15.6}, "nearest_atom_to_that_site_now_A": 2.59, "over_the_lowest_form_eV": {"r²SCAN": 0.0}}, {"form": "B", "antisites": ["Cu on Al, 2.6 Å from the empty site"], "element_of_the_empty_site": "Cu", "emptiest_Cu_site_before_it_was_emptied": {"neighbours_A": {"Cu": [2.4, 2.4], "Al": [2.56, 2.56, 2.56, 2.56, 2.56, 2.56, 2.56, 2.56]}, "next_atom_beyond_those_A": 4.24, "Voronoi_volume_A3": 12.1}, "nearest_atom_to_that_site_now_A": 2.32, "over_the_lowest_form_eV": {"r²SCAN": 0.28}}, {"form": "C", "antisites": ["Cu on Al, 4.2 Å from the empty site"], "element_of_the_empty_site": "Cu", "emptiest_Cu_site_before_it_was_emptied": {"neighbours_A": {"Cu": [2.4, 2.4], "Al": [2.56, 2.56, 2.56, 2.56, 2.56, 2.56, 2.56, 2.56]}, "next_atom_beyond_those_A": 4.24, "Voronoi_volume_A3": 12.1}, "nearest_atom_to_that_site_now_A": 2.32, "over_the_lowest_form_eV": {"r²SCAN": 0.32}}, {"form": "D", "antisites": ["Cu on Al, 4.2 Å from the empty site"], "element_of_the_empty_site": "Cu", "emptiest_Cu_site_before_it_was_emptied": {"neighbours_A": {"Cu": [2.4, 2.4], "Al": [2.56, 2.56, 2.56, 2.56, 2.56, 2.56, 2.56, 2.56]}, "next_atom_beyond_those_A": 4.24, "Voronoi_volume_A3": 12.1}, "nearest_atom_to_that_site_now_A": 2.34, "over_the_lowest_form_eV": {"r²SCAN": 0.35}}, {"form": "E", "antisites": ["Al on Cu, 2.6 Å from the empty site", "Cu on Al, 3.2 Å from the empty site"], "element_of_the_empty_site": "Al", "emptiest_Al_site_before_it_was_emptied": {"neighbours_A": {"Cu": [2.56, 2.56, 2.56, 2.56], "Al": [2.7, 2.85, 2.85, 3.07, 3.07, 3.07, 3.07, 3.19, 3.19, 3.19, 3.19]}, "next_atom_beyond_those_A": 4.24, "Voronoi_volume_A3": 15.6}, "nearest_atom_to_that_site_now_A": 2.21, "over_the_lowest_form_eV": {"r²SCAN": 0.8}}, {"form": "F", "antisites": ["Al on Cu, 2.6 Å from the empty site", "Cu on Al, 3.2 Å from the empty site"], "element_of_the_empty_site": "Al", "emptiest_Al_site_before_it_was_emptied": {"neighbours_A": {"Cu": [2.56, 2.56, 2.56, 2.56], "Al": [2.7, 2.85, 2.85, 3.07, 3.07, 3.07, 3.07, 3.19, 3.19, 3.19, 3.19]}, "next_atom_beyond_those_A": 4.24, "Voronoi_volume_A3": 15.6}, "nearest_atom_to_that_site_now_A": 2.32, "over_the_lowest_form_eV": {"r²SCAN": 0.86}}, {"form": "G", "antisites": ["Al on Cu, 2.4 Å from the empty site", "Cu on Al, 2.6 Å from the empty site", "Cu on Al, 2.6 Å from the empty site"], "element_of_the_empty_site": "Cu", "emptiest_Cu_site_before_it_was_emptied": {"neighbours_A": {"Cu": [2.4, 2.4], "Al": [2.56, 2.56, 2.56, 2.56, 2.56, 2.56, 2.56, 2.56]}, "next_atom_beyond_those_A": 4.24, "Voronoi_volume_A3": 12.1}, "nearest_atom_to_that_site_now_A": 1.82, "over_the_lowest_form_eV": {"r²SCAN": 0.96}}], "main_hops": [{"hop": 1, "between_forms": ["A", "A"], "atoms_that_move_A": [["Al", 2.63]], "Al_at_the_top": {"neighbours_A": {"Al": [2.8, 2.8, 2.8, 2.8, 2.93, 2.93], "Cu": [3.2, 3.2, 3.2, 3.21, 3.21, 3.21, 3.21, 3.21]}, "next_atom_beyond_those_A": 3.71, "Voronoi_volume_A3": 19.8, "Bader_charge_e": 0.47}, "top_over_its_two_ends_eV": {"r²SCAN": [0.51, 0.51]}, "top_over_the_lowest_form_eV": {"r²SCAN": 0.51}}, {"hop": 2, "between_forms": ["A", "A"], "atoms_that_move_A": [["Al", 2.64]], "Al_at_the_top": {"neighbours_A": {"Cu": [2.33, 2.33]}, "next_atom_beyond_those_A": 2.78, "Voronoi_volume_A3": 19.0, "Bader_charge_e": 1.23}, "top_over_its_two_ends_eV": {"r²SCAN": [0.56, 0.56]}, "top_over_the_lowest_form_eV": {"r²SCAN": 0.56}}], "lowest_route_in_any_direction": {"hops_in_a_repeat": 2, "repeat_A": 4.87, "highest_hop": 2, "migration_barrier_eV": {"r²SCAN": 0.56, "PBEsol": 0.52, "RPBE": 0.51}}}], "at_the_interface": [{"defect": "the Al vacancy", "searched": {"PET-MAD": {"starts": 804, "forms": 314, "paths": 1015}, "r²SCAN": {"forms": 15, "paths": 10, "further_tops_looked_at": 9}}, "forms": [{"form": "A", "antisites": ["Al on Cu, 3.8 Å from the empty site", "Cu on Al, 4.0 Å from the empty site"], "element_of_the_empty_site": "Al", "emptiest_Al_site_before_it_was_emptied": {"height_A": -0.63, "neighbours_A": {"N": [1.98, 2.01, 2.01]}, "next_atom_beyond_those_A": 2.72, "Voronoi_volume_A3": 12.6}, "nearest_atom_to_that_site_now_A": 2.07, "over_the_lowest_form_eV": {"r²SCAN": 0.0}}, {"form": "B", "emptiest_Al_site_before_it_was_emptied": {"height_A": -0.63, "neighbours_A": {"N": [1.98, 2.01, 2.01]}, "next_atom_beyond_those_A": 2.72, "Voronoi_volume_A3": 12.6}, "nearest_atom_to_that_site_now_A": 2.07, "over_the_lowest_form_eV": {"r²SCAN": 0.05}}, {"form": "C", "emptiest_Al_site_before_it_was_emptied": {"height_A": -0.63, "neighbours_A": {"N": [1.98, 2.01, 2.01]}, "next_atom_beyond_those_A": 2.72, "Voronoi_volume_A3": 12.6}, "nearest_atom_to_that_site_now_A": 2.08, "host_atoms_well_off_their_sites": 1, "over_the_lowest_form_eV": {"r²SCAN": 0.12}}, {"form": "D", "antisites": ["Al on Cu, 4.8 Å from the empty site", "Cu on Al, 3.0 Å from the empty site"], "element_of_the_empty_site": "Al", "emptiest_Al_site_before_it_was_emptied": {"height_A": -0.65, "neighbours_A": {"N": [1.98, 2.01, 2.05]}, "next_atom_beyond_those_A": 2.7, "Voronoi_volume_A3": 12.7}, "nearest_atom_to_that_site_now_A": 2.12, "over_the_lowest_form_eV": {"r²SCAN": 0.21}}, {"form": "E", "emptiest_Al_site_before_it_was_emptied": {"height_A": -0.65, "neighbours_A": {"N": [1.98, 2.01, 2.05]}, "next_atom_beyond_those_A": 2.7, "Voronoi_volume_A3": 12.7}, "nearest_atom_to_that_site_now_A": 2.1, "host_atoms_well_off_their_sites": 1, "over_the_lowest_form_eV": {"r²SCAN": 0.31}}, {"form": "F", "emptiest_Al_site_before_it_was_emptied": {"height_A": -0.55, "neighbours_A": {"N": [1.96, 1.98, 1.98]}, "next_atom_beyond_those_A": 2.57, "Voronoi_volume_A3": 11.4}, "nearest_atom_to_that_site_now_A": 2.05, "host_atoms_well_off_their_sites": 1, "over_the_lowest_form_eV": {"r²SCAN": 0.35}}, {"form": "G", "emptiest_Al_site_before_it_was_emptied": {"height_A": -0.65, "neighbours_A": {"N": [1.98, 2.01, 2.05]}, "next_atom_beyond_those_A": 2.7, "Voronoi_volume_A3": 12.7}, "nearest_atom_to_that_site_now_A": 2.12, "over_the_lowest_form_eV": {"r²SCAN": 0.36}}, {"form": "H", "emptiest_Al_site_before_it_was_emptied": {"height_A": -0.53, "neighbours_A": {"N": [1.94, 1.97, 2.01]}, "next_atom_beyond_those_A": 2.49, "Voronoi_volume_A3": 11.6}, "nearest_atom_to_that_site_now_A": 2.01, "host_atoms_well_off_their_sites": 1, "over_the_lowest_form_eV": {"r²SCAN": 0.42}}, {"form": "I", "emptiest_Al_site_before_it_was_emptied": {"height_A": -0.45, "neighbours_A": {"N": [1.87, 1.97, 1.98]}, "next_atom_beyond_those_A": 2.53, "Voronoi_volume_A3": 12.2}, "nearest_atom_to_that_site_now_A": 1.71, "host_atoms_well_off_their_sites": 1, "over_the_lowest_form_eV": {"r²SCAN": 0.6}}, {"form": "J", "emptiest_Al_site_before_it_was_emptied": {"height_A": -0.48, "neighbours_A": {"N": [1.88, 1.97, 2.0]}, "next_atom_beyond_those_A": 2.36, "Voronoi_volume_A3": 11.8}, "nearest_atom_to_that_site_now_A": 1.97, "over_the_lowest_form_eV": {"r²SCAN": 0.74}}], "main_hops": [{"hop": 1, "between_forms": ["C", "H"], "atoms_that_move_A": [["Al", 2.87]], "Al_at_the_top": {"height_A": -1.13, "neighbours_A": {"N": [1.87]}, "next_atom_beyond_those_A": 2.57, "Voronoi_volume_A3": 16.3}, "top_over_its_two_ends_eV": {"r²SCAN": [1.16, 0.86]}, "top_over_the_lowest_form_eV": {"r²SCAN": 1.28}}, {"hop": 2, "between_forms": ["G", "J"], "atoms_that_move_A": [["Al", 2.77]], "Al_at_the_top": {"height_A": -0.94, "neighbours_A": {"N": [1.84]}, "next_atom_beyond_those_A": 2.36, "Voronoi_volume_A3": 14.4}, "top_over_its_two_ends_eV": {"r²SCAN": [1.08, 0.7]}, "top_over_the_lowest_form_eV": {"r²SCAN": 1.45}}, {"hop": 3, "between_forms": ["E", "G"], "atoms_that_move_A": [["Al", 2.76]], "Al_at_the_top": {"height_A": -0.98, "neighbours_A": {"N": [1.81]}, "next_atom_beyond_those_A": 2.44, "Voronoi_volume_A3": 15.1}, "top_over_its_two_ends_eV": {"r²SCAN": [1.14, 1.09]}, "top_over_the_lowest_form_eV": {"r²SCAN": 1.45}}, {"hop": 4, "between_forms": ["H", "I"], "atoms_that_move_A": [["Al", 2.77], ["Al", 1.52]], "Al_at_the_top": {"height_A": -1.19, "neighbours_A": {"N": [1.9]}, "next_atom_beyond_those_A": 2.39, "Voronoi_volume_A3": 15.4}, "top_over_its_two_ends_eV": {"r²SCAN": [1.07, 0.9]}, "top_over_the_lowest_form_eV": {"r²SCAN": 1.49}}], "lowest_route_along_[010]": {"hops_in_a_repeat": 11, "repeat_A": {"[010]": 12.0, "[-100]": 6.0}, "highest_hop": 4, "migration_barrier_eV": {"r²SCAN": 1.49, "PBEsol": 1.25, "RPBE": 1.28}}, "lowest_route_along_[-100]": {"hops_in_a_repeat": 11, "repeat_A": {"[010]": 12.0, "[-100]": 6.0}, "highest_hop": 4, "migration_barrier_eV": {"r²SCAN": 1.49, "PBEsol": 1.25, "RPBE": 1.28}}}], "result": {"in the perfect crystal": {"migration_barrier_eV": {"r²SCAN": 0.56, "PBEsol": 0.52, "RPBE": 0.51}}, "along [010]": {"migration_barrier_eV": {"r²SCAN": 1.49, "PBEsol": 1.25, "RPBE": 1.28}}, "along [-100]": {"migration_barrier_eV": {"r²SCAN": 1.49, "PBEsol": 1.25, "RPBE": 1.28}}, "segregation_energy_eV_negative_if_bound": {"r²SCAN": -1.04, "PBEsol": -0.92, "RPBE": -1.11}, "easiest_top_over_the_lowest_state_in_the_perfect_crystal_eV": {"r²SCAN": 0.45, "PBEsol": 0.33, "RPBE": 0.17}, "easiest_direction_less_the_perfect_crystal_eV": {"r²SCAN": 0.94, "PBEsol": 0.73, "RPBE": 0.77}, "agreement": "The methods agree on the sign. In r²SCAN, PBEsol and RPBE the migration barrier is higher along the interface. They span 0.21 eV, or 22% of the largest.", "with_the_segregation_energy_counted": {"about": "That difference plus the segregation energy is the change in the activation energy of the flux that this defect carries, while it's dilute and in equilibrium with the perfect crystal. A strongly bound one soon fills its sites, and then gains less. Another defect may carry more.", "easiest_direction_less_the_perfect_crystal_eV": {"r²SCAN": -0.1, "PBEsol": -0.19, "RPBE": -0.34}, "agreement": "The methods agree on the sign. In r²SCAN, PBEsol and RPBE that flux has a lower activation energy along the interface. They span 0.24 eV, or 71% of the largest."}, "log10_rates": {"about": "The common logarithm of (kT/h) exp(−E/kT), per second, with that migration barrier as E. The prefactor is assumed, and entropies and correlation are left out, so it may be off by a few powers of ten. It's for a defect that is already there.", "at_100_C": {"easiest direction": {"r²SCAN": -7.2, "PBEsol": -4.0, "RPBE": -4.4, "spread": 3.2}, "perfect crystal": {"r²SCAN": 5.3, "PBEsol": 5.9, "RPBE": 6.0, "spread": 0.7}}, "at_400_C": {"easiest direction": {"r²SCAN": 2.0, "PBEsol": 3.8, "RPBE": 3.6, "spread": 1.8}, "perfect crystal": {"r²SCAN": 9.0, "PBEsol": 9.3, "RPBE": 9.3, "spread": 0.3}}}}, "structures": {"of": "the Al vacancy, at the interface, relaxed in r²SCAN", "cell_A": [[6.0007, 6.0007, 0.0], [-12.0015, 6.0007, 0.0], [1.5852, -1.3009, 23.6396]], "interface_at_z_A": 11.82, "symbols": "Cu Cu Cu Cu Cu Cu Ta Ta Ta Ta Ta Ta Ta Ta Ta Ta Ta Ta Ta Ta Ta N N N N N N N N N N N N N N N Al Al Al Al Al Al Al Al Al Al Al Al Cu Cu Cu Cu Cu Cu Cu Cu Cu Cu Cu Cu Cu Cu Cu Cu Cu Cu Cu Cu Cu Cu Cu Cu N N N N N N N N N N N N N N N Ta Ta Ta Ta Ta Ta Ta Ta Ta Ta Ta Ta Ta Ta Ta N N N N N N N N N N N N N N N Ta Ta Ta Ta Ta Ta Ta Ta Ta Ta Ta Ta Ta Ta Ta N N N N N N N N N N N N N N N Cu Cu Cu Cu Cu Al Al Al Al Al Al Al Al Al Al Al Al Al Al Al Al Al Al Al Al Al Al Al Al Al Al Al Al Al Al Al Al Al Al Al Al Al Al Al Al Al Al Al Al Al Al Al Al Al Al Al Al Al Al Al Al Al", "lowest_form_A": [[-4.39, 6.07, 22.14], [-5.01, 10.53, 0.31], [-2.65, 1.96, 0.21], [1.98, 3.51, 0.37], [-4.35, 3.86, 0.34], [-2.26, 4.6, 22.76], [0.44, 1.29, 19.58], [-4.74, 10.48, 19.59], [-2.38, 2.1, 19.61], [4.44, 5.27, 19.61], [-6.81, 8.51, 19.63], [-5.17, 2.9, 19.63], [1.62, 6.07, 19.62], [2.41, 3.3, 19.55], [-8.79, 6.5, 19.52], [-8.01, 3.7, 19.61], [-1.15, 6.88, 19.66], [-0.36, 4.11, 19.62], [-3.97, 7.67, 19.57], [-3.17, 4.88, 19.68], [-6.0, 5.74, 19.59], [-1.16, 0.89, 21.03], [5.71, 4.12, 21.02], [-3.94, 1.64, 20.99], [2.83, 4.85, 21.01], [3.54, 2.09, 20.93], [-0.75, 8.52, 21.18], [0.04, 5.7, 20.96], [0.85, 2.9, 20.97], [1.65, 0.09, 20.95], [-3.58, 9.21, 20.99], [-2.76, 6.54, 20.97], [-1.92, 3.66, 20.97], [-5.59, 7.36, 20.91], [-4.88, 4.52, 20.93], [-7.64, 5.35, 20.95], [-5.24, 8.85, 21.99], [-6.49, 4.3, 21.97], [0.87, 7.96, 22.42], [-8.79, 6.51, 22.09], [2.43, 3.26, 22.12], [0.14, -0.3, 22.0], [-7.89, 7.92, 0.05], [3.18, 6.41, 22.01], [-6.1, 5.56, 0.12], [0.24, 5.35, 22.81], [-0.71, 2.57, 22.01], [-2.41, 8.03, 22.04], [-8.53, 5.19, 0.7], [-5.39, 7.98, 0.74], [4.33, 4.4, 0.7], [-0.27, 2.59, 0.23], [-1.96, 4.68, 0.67], [0.59, 7.7, 0.61], [-5.08, 7.7, 3.17], [-8.1, 4.62, 3.11], [0.81, 1.92, 3.09], [3.92, 4.86, 3.25], [0.85, 7.61, 3.15], [-2.12, 4.86, 3.13], [-8.18, 4.78, 5.53], [-5.15, 7.77, 5.53], [3.92, 4.81, 5.77], [0.84, 1.8, 5.69], [-2.18, 4.8, 5.54], [0.84, 7.75, 5.67], [-5.16, 7.76, 7.92], [-8.27, 4.78, 7.99], [1.94, 5.88, 9.34], [-0.87, 6.49, 9.32], [-6.9, 3.14, 9.22], [-4.41, 4.04, 8.73], [-1.24, 0.96, 12.35], [-6.38, 10.03, 12.39], [1.99, 7.64, 12.4], [2.86, 4.88, 12.34], [-8.36, 8.08, 12.36], [-0.75, 8.46, 12.34], [0.05, 5.67, 12.38], [0.85, 2.86, 12.32], [-10.3, 6.1, 12.38], [-3.56, 9.28, 12.33], [-2.75, 6.48, 12.34], [-1.92, 3.73, 12.41], [-5.56, 7.31, 12.3], [-4.83, 4.54, 12.41], [-7.59, 5.27, 12.3], [0.42, 1.27, 13.75], [-4.78, 10.5, 13.76], [-2.4, 2.12, 13.78], [4.45, 5.3, 13.76], [-6.76, 8.48, 13.82], [-5.16, 2.89, 13.78], [1.63, 6.08, 13.83], [2.44, 3.28, 13.81], [-8.77, 6.48, 13.81], [-1.98, 9.68, 13.8], [-1.16, 6.88, 13.82], [-0.36, 4.09, 13.83], [-3.96, 7.7, 13.8], [-3.17, 4.88, 13.79], [-5.98, 5.7, 13.82], [-1.18, 0.9, 15.22], [5.63, 4.1, 15.23], [-3.98, 1.69, 15.25], [2.84, 4.89, 15.24], [3.63, 2.1, 15.24], [-0.77, 8.49, 15.25], [0.02, 5.7, 15.27], [0.83, 2.88, 15.24], [1.62, 0.09, 15.22], [-3.57, 9.29, 15.24], [-2.77, 6.49, 15.25], [-1.98, 3.7, 15.25], [-5.56, 7.3, 15.25], [-4.77, 4.49, 15.24], [-7.58, 5.28, 15.24], [0.42, 1.29, 16.68], [-4.77, 10.49, 16.68], [-2.37, 2.09, 16.7], [4.43, 5.29, 16.69], [-6.77, 8.49, 16.7], [-5.17, 2.89, 16.71], [1.63, 6.09, 16.71], [2.43, 3.29, 16.68], [-8.77, 6.49, 16.68], [-7.97, 3.68, 16.7], [-1.17, 6.89, 16.72], [-0.37, 4.09, 16.71], [-3.97, 7.68, 16.7], [-3.17, 4.89, 16.72], [-5.97, 5.69, 16.7], [-1.18, 0.89, 18.12], [5.63, 4.1, 18.13], [-3.98, 1.7, 18.15], [2.84, 4.9, 18.12], [3.62, 2.1, 18.1], [-0.77, 8.5, 18.15], [0.03, 5.7, 18.15], [0.82, 2.89, 18.11], [1.61, 0.09, 18.1], [-3.57, 9.29, 18.12], [-2.76, 6.48, 18.15], [-1.98, 3.7, 18.15], [-5.59, 7.31, 18.12], [-4.78, 4.5, 18.15], [-7.58, 5.29, 18.11], [2.45, 3.32, 9.33], [-2.15, 4.72, 8.06], [-9.07, 6.74, 9.2], [-0.22, 3.87, 9.33], [-3.5, 9.09, 9.35], [-7.18, 6.75, 2.3], [-3.27, 8.94, 1.63], [-3.9, 6.05, 1.69], [-5.98, 9.88, 2.42], [-1.08, 0.72, 1.82], [-8.91, 8.76, 2.42], [-10.38, 6.84, 1.03], [0.16, 4.26, 2.13], [-1.28, 6.95, 2.04], [-3.09, 2.75, 2.32], [2.3, 5.91, 1.41], [-5.96, 3.79, 2.22], [-4.13, 9.78, 4.38], [-6.1, 5.67, 4.49], [-1.18, 8.68, 4.48], [-9.24, 6.7, 4.24], [1.81, 3.87, 4.6], [5.95, 5.8, 4.43], [-7.28, 8.67, 4.58], [2.89, 6.79, 4.41], [-4.25, 3.82, 4.44], [-0.11, 5.73, 4.54], [-1.16, 2.77, 4.37], [-3.09, 6.82, 4.4], [-7.26, 6.79, 6.76], [-3.14, 8.76, 6.8], [-4.22, 5.7, 6.7], [-6.0, 9.83, 6.73], [-1.29, 0.98, 6.62], [2.88, 2.75, 6.91], [-10.11, 5.83, 6.7], [-0.18, 3.84, 6.78], [-1.25, 6.78, 6.83], [-3.18, 2.87, 6.65], [1.83, 5.69, 6.82], [-6.22, 3.81, 6.79], [-5.08, 10.96, 9.04], [-6.21, 5.75, 9.08], [-7.13, 8.52, 9.07], [-5.22, 8.97, 11.25], [0.7, 1.72, 8.41], [4.1, 5.07, 8.43], [4.07, 3.69, 11.32], [0.92, 7.76, 8.27], [-0.86, 2.54, 11.34], [3.19, 6.59, 11.34], [-3.35, 6.6, 9.08], [-2.28, 8.02, 11.22], [-7.19, 6.9, 11.28], [-9.24, 4.93, 11.23], [-6.31, 4.1, 11.33], [-1.53, 5.22, 11.28], [0.5, 7.24, 11.26], [-4.4, 6.03, 11.35], [1.25, 4.47, 11.26], [-2.23, 2.09, 8.97], [2.04, 1.65, 11.3]], "top_of_the_easiest_route_A": [[-4.39, 6.07, 22.14], [-5.01, 10.53, 0.31], [-2.65, 1.96, 0.21], [1.98, 3.51, 0.37], [-4.35, 3.86, 0.34], [-2.26, 4.6, 22.76], [0.44, 1.29, 19.58], [-4.74, 10.48, 19.59], [-2.38, 2.1, 19.61], [4.44, 5.27, 19.61], [-6.81, 8.51, 19.63], [-5.17, 2.9, 19.63], [1.62, 6.07, 19.62], [2.41, 3.3, 19.55], [-8.79, 6.5, 19.52], [-8.01, 3.7, 19.61], [-1.15, 6.88, 19.66], [-0.36, 4.11, 19.62], [-3.97, 7.67, 19.57], [-3.17, 4.88, 19.68], [-6.0, 5.74, 19.59], [-1.16, 0.89, 21.03], [5.71, 4.12, 21.02], [-3.94, 1.64, 20.99], [2.83, 4.85, 21.01], [3.54, 2.09, 20.93], [-0.75, 8.52, 21.18], [0.04, 5.7, 20.96], [0.85, 2.9, 20.97], [1.65, 0.09, 20.95], [-3.58, 9.21, 20.99], [-2.76, 6.54, 20.97], [-1.92, 3.66, 20.97], [-5.59, 7.36, 20.91], [-4.88, 4.52, 20.93], [-7.64, 5.35, 20.95], [-5.24, 8.85, 21.99], [-6.49, 4.3, 21.97], [0.87, 7.96, 22.42], [-8.79, 6.51, 22.09], [2.43, 3.26, 22.12], [0.14, -0.3, 22.0], [-7.89, 7.92, 0.05], [3.18, 6.41, 22.01], [-6.1, 5.56, 0.12], [0.24, 5.35, 22.81], [-0.71, 2.57, 22.01], [-2.41, 8.03, 22.04], [-8.53, 5.14, 0.71], [-5.4, 7.96, 0.75], [4.34, 4.39, 0.71], [-0.26, 2.57, 0.23], [-1.96, 4.66, 0.67], [0.59, 7.68, 0.63], [-5.12, 7.64, 3.21], [-8.13, 4.56, 3.15], [0.79, 1.84, 3.09], [3.88, 4.82, 3.22], [0.8, 7.54, 3.2], [-2.18, 4.79, 3.13], [-8.22, 4.71, 5.58], [-5.17, 7.7, 5.6], [3.84, 4.7, 5.7], [0.79, 1.68, 5.68], [-2.24, 4.69, 5.55], [0.79, 7.62, 5.73], [-5.1, 7.64, 8.05], [-8.34, 4.65, 8.05], [2.14, 5.9, 9.38], [-1.18, 6.59, 9.34], [-6.77, 3.12, 9.28], [-4.35, 3.81, 8.98], [-1.16, 0.84, 12.39], [-6.36, 10.1, 12.32], [2.02, 7.72, 12.29], [2.88, 4.89, 12.37], [-8.37, 8.09, 12.34], [-0.74, 8.49, 12.34], [0.14, 5.7, 12.4], [0.88, 2.92, 12.36], [-10.38, 6.11, 12.28], [-3.55, 9.3, 12.3], [-2.77, 6.54, 12.51], [-2.01, 3.71, 12.33], [-5.62, 7.36, 12.38], [-4.8, 4.46, 12.43], [-7.59, 5.3, 12.29], [0.41, 1.32, 13.76], [-4.77, 10.51, 13.78], [-2.35, 2.11, 13.77], [4.44, 5.3, 13.82], [-6.77, 8.51, 13.81], [-5.17, 2.89, 13.83], [1.65, 6.11, 13.82], [2.44, 3.3, 13.82], [-8.78, 6.5, 13.79], [-1.97, 9.7, 13.8], [-1.15, 6.88, 13.8], [-0.38, 4.11, 13.74], [-3.98, 7.7, 13.78], [-3.16, 4.94, 13.75], [-5.96, 5.71, 13.77], [-1.17, 0.91, 15.23], [5.64, 4.1, 15.25], [-3.96, 1.71, 15.26], [2.83, 4.91, 15.26], [3.63, 2.1, 15.24], [-0.78, 8.5, 15.26], [0.04, 5.69, 15.25], [0.82, 2.91, 15.23], [1.62, 0.1, 15.22], [-3.57, 9.3, 15.24], [-2.77, 6.5, 15.25], [-1.97, 3.71, 15.23], [-5.58, 7.3, 15.24], [-4.77, 4.51, 15.25], [-7.57, 5.3, 15.23], [0.43, 1.3, 16.68], [-4.77, 10.5, 16.68], [-2.37, 2.1, 16.7], [4.43, 5.3, 16.7], [-6.77, 8.5, 16.7], [-5.17, 2.9, 16.72], [1.63, 6.1, 16.71], [2.43, 3.3, 16.68], [-8.77, 6.49, 16.67], [-7.97, 3.69, 16.69], [-1.17, 6.9, 16.72], [-0.37, 4.1, 16.69], [-3.97, 7.69, 16.69], [-3.17, 4.9, 16.71], [-5.97, 5.7, 16.69], [-1.17, 0.9, 18.12], [5.63, 4.1, 18.13], [-3.97, 1.7, 18.15], [2.84, 4.9, 18.13], [3.62, 2.1, 18.1], [-0.77, 8.5, 18.15], [0.03, 5.7, 18.15], [0.82, 2.9, 18.11], [1.62, 0.1, 18.1], [-3.57, 9.29, 18.12], [-2.76, 6.48, 18.15], [-1.98, 3.7, 18.15], [-5.59, 7.31, 18.11], [-4.77, 4.5, 18.15], [-7.58, 5.3, 18.11], [2.5, 3.31, 9.3], [-2.13, 4.61, 8.15], [-7.0, 8.64, 9.2], [0.27, 4.44, 8.91], [-3.16, 8.56, 9.24], [-7.2, 6.69, 2.32], [-3.28, 8.9, 1.68], [-3.9, 6.04, 1.7], [-6.0, 9.84, 2.43], [-1.1, 0.7, 1.82], [-8.94, 8.7, 2.44], [-10.38, 6.82, 1.02], [0.14, 4.18, 2.17], [-1.29, 6.88, 2.05], [-3.18, 2.69, 2.34], [2.27, 5.88, 1.4], [-5.97, 3.76, 2.25], [-4.18, 9.73, 4.42], [-6.13, 5.6, 4.53], [-1.23, 8.6, 4.51], [-9.26, 6.66, 4.32], [1.74, 3.77, 4.59], [5.89, 5.72, 4.46], [-7.28, 8.6, 4.56], [2.84, 6.7, 4.47], [-4.31, 3.73, 4.51], [-0.16, 5.64, 4.55], [-1.22, 2.66, 4.33], [-3.14, 6.73, 4.43], [-7.23, 6.73, 6.8], [-3.19, 8.69, 6.74], [-4.2, 5.62, 6.81], [-6.21, 9.68, 6.84], [-1.28, 0.78, 6.74], [2.84, 2.65, 6.89], [-10.24, 5.71, 6.75], [-0.26, 3.68, 6.67], [-1.32, 6.65, 6.82], [-3.19, 2.74, 6.68], [1.84, 5.46, 6.93], [-6.22, 3.72, 6.83], [-4.83, 10.36, 9.0], [-6.24, 5.63, 9.06], [-5.15, 8.82, 11.24], [5.98, 5.74, 11.25], [0.49, 1.75, 8.68], [4.46, 5.14, 8.93], [-8.9, 6.82, 9.06], [4.04, 3.68, 11.27], [0.82, 7.55, 8.28], [1.99, 1.78, 11.3], [3.29, 6.54, 11.37], [-3.61, 6.15, 9.51], [-2.31, 7.89, 11.35], [-7.12, 6.93, 11.27], [-6.3, 4.16, 11.36], [-1.16, 3.6, 10.63], [0.42, 7.17, 11.23], [-3.64, 3.42, 11.37], [1.27, 4.51, 11.3], [-2.45, 1.92, 9.01], [2.81, -1.1, 11.18]]}, "run_times": ["search for forms and paths on the learned potential PET-MAD (209 atoms): 20,462 s on 16 vCPUs (AMD EPYC).", "r²SCAN relaxations of forms, paths and saddles in the DFT code, 26 runs (209 atoms): 508 to 3,687 s each on 16 vCPUs (AMD EPYC, AMD EPYC 9755, Intel Xeon, Intel Xeon 6975P-C, Intel Xeon Platinum 8375C, Intel Xeon Platinum 8488C).", "search for forms and paths on the learned potential PET-MAD, 9 runs (95 to 209 atoms): 2 to 1,910 s each on 8 vCPUs (AMD EPYC, Intel Xeon).", "r²SCAN single point, with a search for lower electronic states, in the DFT code, 15 runs (209 to 210 atoms): 57 to 79 s each on one H100.", "PBEsol stresses of the perfect crystal, for its lattice, in the DFT code (6 atoms): 51 s on 16 vCPUs (AMD EPYC).", "PBEsol single point, with a search for lower electronic states, in the DFT code, 4 runs (209 atoms): 31 to 36 s each on one H100.", "RPBE stresses of the perfect crystal, for its lattice, in the DFT code (6 atoms): 49 s on 16 vCPUs (AMD EPYC).", "RPBE single point, with a search for lower electronic states, in the DFT code, 4 runs (209 atoms): 31 to 35 s each on one H100.", "PBEsol single point, with a search for lower electronic states, in the DFT code (210 atoms): 1,022 s on 16 vCPUs (Intel Xeon).", "RPBE single point, with a search for lower electronic states, in the DFT code (210 atoms): 638 s on 16 vCPUs (AMD EPYC).", "r²SCAN relaxations of forms, paths and saddles in the DFT code, 7 runs (95 atoms): 149 to 426 s each on 8 vCPUs (AMD EPYC, Intel Xeon).", "r²SCAN single point, with a search for lower electronic states, in the DFT code, 10 runs (95 to 96 atoms): 290 to 686 s each on 8 vCPUs (AMD EPYC, Intel Xeon).", "PBEsol single point, with a search for lower electronic states, in the DFT code, 4 runs (95 to 96 atoms): 178 to 230 s each on 8 vCPUs (AMD EPYC, Intel Xeon).", "RPBE single point, with a search for lower electronic states, in the DFT code, 4 runs (95 to 96 atoms): 197 to 266 s each on 8 vCPUs (AMD EPYC, Intel Xeon)."]}